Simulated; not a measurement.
{"formula": "Mn6Ge2B", "space_group": "P-62m", "property": "magnetic ground state among collinear orders", "method": {"name": "r²SCAN", "program": "dft", "known_error": "On metals of V to Ni other than oxides and halides in our tests, it told rightly whether a magnet has a net moment or is an antiferromagnet in 82 of 96, made strong magnets' net moments 14% too large on average, and gave moments to 13 of 22 that have no magnetic order. Its competing phases and elements may have used one too. Put on one zero, their energies agreed within 0.13 meV per atom in nine of ten, but about one magnetic run in fifty ended in another state."}, "notes": ["The moments are spins alone, and a site's is that within a sphere whose radius is about 0.4 of its atom's shortest bond.", "A label such as Mn1 counts that element's sites, in the structure's order.", "Moments that are too large can reverse the polarisation's sign, as they do in iron.", "In our tests r²SCAN made most magnetic metals' net moments too large, a few by over half. A weak moment can be several times too large, and even a large one may not be real.", "r²SCAN's large moments on Mn made several metals' volumes over 5% too large in our tests."], "caution": "Some of these results are doubtful; see the notes after them.", "structure": {"cell": {"a": 6.468, "c": 3.176}, "sites": [["Mn", "3f", 0.2347, 0, 0], ["Mn", "3g", 0.6109, 0, 0.5], ["Ge", "2c", "1/3", "2/3", 0], ["B", "1b", 0, 0, 0.5]], "relaxed_in": "r²SCAN", "starting_structure": "a guess, made by putting other elements into another crystal's structure, and relaxing or resizing it with learned potentials"}, "values": {"magnetic_order": "ferromagnetic", "kind_of_order_is_decided_in_this_method": true, "net_moment_μB_per_formula_unit": 18.79, "magnetisation_T": 1.9, "site_moments_μB": {"Mn1": 2.98, "Mn2": 3.32, "Ge": -0.18, "B": -0.29}, "spin_polarisation_at_fermi_level_percent": -40, "list_of_orders": [{"order": "parallel spins", "energy_meV_per_magnetic_atom": 0}, {"order": "spins opposed in none of the Mn1–Mn1 pairs at 2.63 Å, half of the Mn1–Mn2 pairs at 2.71 Å and half at 2.91 Å", "energy_meV_per_magnetic_atom": 47}, {"order": "spins opposed in none of the Mn1–Mn1 pairs at 2.63 Å, none of the Mn1–Mn2 pairs at 2.71 Å and 2/3 at 2.91 Å", "energy_meV_per_magnetic_atom": 49}]}, "ground_state": {"method": "r²SCAN", "program": "dft", "energy_above_hull_meV_per_atom": 21}, "notes_on_the_results": {"notes": ["By their coarse meshes of k-points, the list's energies can be several meV off.", "The polarisation is averaged over about 0.1 eV, and is negative since it favours the minority spin.", "This is the lowest state found from nine collinear starts. The list's distances and energies, per Mn, are from rougher runs with fewer k-points, on the structure relaxed from parallel spins. With the two compared states relaxed and with the full k-points, the best other state lies 38 meV per Mn higher. The list leaves out further states, from +78 up."]}}